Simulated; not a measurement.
{"material": "Pm-3m Pd₃Sn(100) on I-4 Cu₂ZnSnSe₄(100)", "family": "metals on semiconductors and insulators", "design": {"substrate": "Cu2ZnSnSe4", "film": "Pd3Sn", "fit": 1}, "method": "One abrupt interface between two stoichiometric slabs in vacuum, at 0 K, with the film strained to the substrate. Indices are on the axes of each space group's standard setting. Each crystal was relaxed beforehand in r²SCAN+rVV10 in VASP. The learned potential PET-MAD ranked its faces and endings, and with D3 chose the arrangement, and but for magnetic metals and some other magnets set the film's thinning and inner displacements and each slab's far face, which DFT holds as they are. r²SCAN+rVV10 in our DFT code (PAW, 480 eV, dipole correction) relaxed up to 6 Å on each side of the interface, and the same atoms of each slab alone, for up to three pairs of endings. The values are those of the pair with the highest work of separation less the cost of its two cuts, which is the potential's less what the bare slabs gain in DFT. Band edges are those of the unstrained bulk crystals in HSE06, plus any spin–orbit shift from r²SCAN in VASP, lined up by the atoms' potentials in each slab's middle, and followed to the interface along any field there.", "check_against_measurements": {"summary": "The barriers were compared with published measurements on 249 pairs, whatever face was measured and with a pair's two barriers related by its measured gap, and were 0.45 eV off for electrons and 0.53 for holes (root mean square), with the largest misses on wide gaps. Their differences between two substrates under one metal beat predicting none, though for electrons only narrowly without the gaps of over 5 eV, but those between two metals on one substrate didn't: they were 0.44 eV off against 0.38, though 70% of those measured at 0.2 eV or more had the right sign. The works were compared with those of 62 pairs, mostly from liquid drops on ceramics or glass and then raised by 28% (the median by which the solid metals' calculated surface energies exceed their liquids' measured surface tensions), and were 0.76 J/m² too high on average, most of all on nitrides, SiC and diamond, and their differences were worse than predicting none (1.04 against 0.54 J/m²). The dipole is unchecked. Where two metals' barriers were calculated to differ by 0.65 eV or more, the measured difference was typically a third of that, so a ranking of metals is the calculation's, and may not hold in real contacts. The 25 electron barriers that were calculated at 0.6 eV or less, with 1.5 eV or more for holes, were 0.5 eV too low on average. About a fifth of the library was added after this comparison: most of its magnets, ordered alloys and semimetals, every crystal of over 24 atoms, and those with Pr, Nd or a noble gas. Eleven electron barriers with those metals, seven of them Cr's, were then 0.77 eV off, or 0.43 without Cr on BN, which was 2.2 eV too low. Three more were stopped unfinished.", "properties": {"electron barrier": {"bar": "missed, with an error in a change of substrate of 0.63 eV, against a bar of 0.40 and 1.31 for predicting no change", "least_change_taken_as_resolved": "0.65 eV"}, "hole barrier": {"bar": "missed, with an error in a change of substrate of 0.80 eV, against a bar of 0.40 and 1.71 for predicting no change", "least_change_taken_as_resolved": "0.8 eV"}}, "failed": {"a barrier's change between two metals on one substrate": "an error of 0.44 eV, against a bar of 0.40 and 0.38 for predicting no change", "work of separation": "an error in a change of 1.04 J/m², against a bar of 0.45 and 0.54 for predicting no change"}}, "warnings": ["Nothing tests how far the two crystals would react in time, or whether this interface could be grown. Other faces, endings or oxygen contents can give very different values."], "caution": "Some of these results are doubtful; see the notes after them.", "substrate": {"formula": "Cu2ZnSnSe4", "space_group": "I-4", "lattice_lengths_A": [5.678, 5.678, 11.33], "face": "(100)", "cells_in_the_ending": 1, "outer_planes_before_relaxing": "Se₂, Cu₂ZnSn at 1.5 Å, Se₄ at 2.9 Å (the cut goes through a plane of Se₄, and leaves it partly filled, with Se₂)", "on_the_relaxed_bare_face": "each element's outermost atom lies at a depth of 0.0 Å for Se, 1.4 Å for Sn, 1.5 Å for Zn and 1.6 Å for Cu", "hse06_gap_eV": 0.76, "r2scan_rvv10_gap_without_spin_orbit_coupling_eV": 0.08, "spin_orbit_coupling_included": true, "bare_ionisation_energy_eV": 5.28, "bare_electron_affinity_eV": 4.52}, "film": {"formula": "Pd3Sn", "space_group": "Pm-3m", "lattice_lengths_A": [3.993, 3.993, 3.993], "face": "(100)", "cells_in_the_ending": 1, "outer_planes_before_relaxing": "Pd₂, PdSn at 2.0 Å", "on_the_relaxed_bare_face": "each element's outermost atom lies at a depth of 0.0 Å for Pd and 1.8 Å for Sn", "note": "The lattice lengths are the unstrained crystal's, and the bare levels the strained film's.", "bare_work_function_eV": 5.02}, "fit": "4 cells of Pd₃Sn(100) on 1 of Cu₂ZnSnSe₄(100), with [011] along [010], in 64.3 Å² and 112 atoms; the film is strained by +0.6% and +0.3% in the plane and −0.4% along its normal", "values": {"electron_barrier_eV": 0.31, "hole_barrier_eV": 0.45, "work_of_separation_J_per_m2": 2.2, "shortest_distance_across_A": 2.44, "interface_dipole_eV": 0.18}, "standard_errors": {"electron_barrier_eV": 0.2, "hole_barrier_eV": 0.2, "interface_dipole_eV": 0.2}, "definitions": {"electron_barrier_eV": "The substrate's conduction edge less the Fermi level.", "hole_barrier_eV": "The Fermi level less the substrate's valence edge.", "work_of_separation_J_per_m2": "The energy to part the interface into two relaxed slabs, with the film still strained.", "shortest_distance_across_A": "The shortest distance between an atom of the substrate and one of the film.", "interface_dipole_eV": "How far joining raises the film's levels against the substrate's, from where a common vacuum level puts them.", "standard_errors": "Rough allowances for tied endings, a field in a slab, charge in r²SCAN's bands or a semimetal's gap on the k-mesh. They aren't statistical, and leave out the method's own error."}, "search": ["the learned potential PET-MAD, with D3's dispersion, relaxed 32 placings of 4 pairs of endings, and has a work of separation of 2.21 J/m² for this one", "Cu₂ZnSnSe₄ ends, before relaxing and in one cell of its face, in Se₂, Cu₂ZnSn at 1.5 Å, Se₄ at 2.9 Å (the cut goes through a plane of Se₄, and leaves it partly filled, with Se₂)", "Pd₃Sn ends, before relaxing and in one cell of its face, in Pd₂, PdSn at 2.0 Å"], "other_endings": ["in the same DFT with Cu₂ZnSnSe₄ ending in another arrangement of the same planes, which ranks 0.26 J/m² behind: electron barrier 0.26 eV, hole barrier 0.50 eV, dipole −0.48 eV and work of separation 1.90 J/m², with a bare ionisation energy of 6.00 eV for Cu₂ZnSnSe₄ and Pd–Se nearest across (its joined cell's furthest atom, of Zn, moved 1.99 Å; less sure, for charge in r²SCAN's own bands, a rearranged joined cell and the start of a reaction or of mixing)", "in the same DFT with Pd₃Sn ending in PdSn, Pd₂ at 2.0 Å, which ranks 1.09 J/m² behind: electron barrier 0.25 eV, hole barrier 0.52 eV, dipole −0.64 eV and work of separation 1.08 J/m², with a bare work function of 4.13 eV for Pd₃Sn and Pd–Se nearest across (its joined cell's furthest atom, of Se, moved 1.00 Å; less sure, for charge in r²SCAN's own bands)"], "bonding": "shortest distance across 2.44 Å (Pd–Se, the film's atom first); contacts within 1.17 times their covalent radii and 0.7 Å of both atoms' shortest: Pd–Se 12.4 per nm² at 2.44–2.56 Å, Pd–Cu 7.8 per nm² at 2.53–2.66 Å, Pd–Sn 6.2 per nm² at 2.62–2.92 Å, Pd–Zn 1.6 per nm² at 2.80 Å", "structure": {"cell_A": [[5.678, 0.0, 0.0], [0.0, 11.33, 0.0], [0.0, 0.0, 48.0]], "symbols": "Se Se Cu Cu Zn Sn Se Se Se Se Cu Cu Zn Sn Se Se Se Se Cu Cu Zn Sn Se Se Se Se Cu Cu Zn Sn Se Se Se Se Cu Cu Zn Sn Se Se Se Se Cu Cu Zn Sn Se Se Se Se Cu Cu Zn Sn Se Se Se Se Cu Cu Zn Sn Se Se Pd Sn Pd Pd Pd Sn Pd Pd Pd Sn Pd Pd Pd Sn Pd Pd Pd Sn Pd Pd Pd Sn Pd Pd Pd Sn Pd Pd Pd Sn Pd Pd Pd Sn Pd Pd Pd Sn Pd Pd Pd Sn Pd Pd Pd Sn Pd Pd", "substrate_atoms": 64, "positions_from_the_learned_potential_A": [[4.84, 0.91, 7.4], [0.96, 10.59, 7.27], [2.75, 5.53, 9.65], [0.47, 9.15, 9.0], [2.81, 0.1, 8.79], [0.59, 3.03, 8.48], [1.23, 7.16, 10.07], [4.25, 9.96, 10.16], [4.37, 4.07, 10.18], [1.51, 1.42, 10.35], [5.67, 11.32, 11.57], [2.87, 2.86, 11.65], [5.6, 5.61, 11.6], [2.83, 8.49, 11.66], [4.21, 1.36, 12.95], [1.52, 4.31, 12.99], [1.32, 9.97, 13.1], [4.31, 7.02, 13.14], [2.84, 5.67, 14.47], [0.0, 8.5, 14.47], [2.84, 11.33, 14.47], [0.0, 2.83, 14.47], [1.37, 7.02, 15.79], [4.36, 9.97, 15.83], [4.16, 4.31, 15.94], [1.47, 1.36, 15.98], [0.0, 0.0, 17.3], [2.84, 2.83, 17.3], [0.0, 5.67, 17.3], [2.84, 8.5, 17.3], [4.21, 1.36, 18.63], [1.52, 4.31, 18.67], [1.32, 9.97, 18.78], [4.31, 7.02, 18.82], [2.84, 5.67, 20.14], [0.0, 8.5, 20.14], [2.84, 0.0, 20.14], [0.0, 2.83, 20.14], [1.37, 7.02, 21.47], [4.36, 9.97, 21.51], [4.16, 4.31, 21.62], [1.47, 1.36, 21.66], [0.0, 0.0, 22.98], [2.84, 2.83, 22.98], [0.0, 5.67, 22.98], [2.84, 8.5, 22.98], [4.21, 1.36, 24.3], [1.52, 4.31, 24.35], [1.29, 9.97, 24.45], [4.32, 7.03, 24.51], [2.9, 5.62, 25.88], [5.62, 8.53, 25.91], [2.87, 11.29, 25.79], [0.05, 2.77, 25.8], [1.55, 7.24, 27.12], [4.06, 9.81, 27.27], [4.15, 4.08, 27.29], [1.61, 1.4, 27.32], [0.06, 11.17, 28.03], [4.24, 1.36, 29.17], [0.15, 5.6, 28.04], [1.74, 9.4, 28.99], [1.55, 4.01, 29.46], [4.27, 6.95, 29.48], [4.36, 6.87, 40.73], [1.52, 6.86, 40.7], [2.94, 5.45, 38.78], [2.94, 8.28, 38.78], [4.35, 6.87, 36.8], [1.52, 6.86, 36.76], [2.93, 5.45, 34.83], [2.94, 8.3, 34.79], [4.38, 6.82, 32.91], [1.49, 6.87, 32.88], [2.92, 5.46, 30.97], [2.94, 8.31, 31.04], [4.36, 1.2, 40.73], [1.52, 1.2, 40.7], [2.94, 11.11, 38.78], [2.94, 2.62, 38.78], [4.35, 1.2, 36.8], [1.52, 1.2, 36.76], [2.94, 11.12, 34.8], [2.93, 2.61, 34.79], [4.39, 1.18, 32.81], [1.51, 1.16, 32.75], [2.95, 11.12, 30.79], [2.95, 2.6, 30.96], [1.52, 9.7, 40.73], [4.36, 9.7, 40.7], [0.1, 8.28, 38.78], [0.1, 11.12, 38.78], [1.51, 9.7, 36.8], [4.36, 9.7, 36.76], [0.1, 8.3, 34.82], [0.1, 11.12, 34.83], [1.48, 9.75, 32.83], [4.38, 9.77, 32.8], [0.11, 8.3, 30.91], [0.09, 11.12, 30.68], [1.52, 4.04, 40.73], [4.36, 4.03, 40.7], [0.1, 2.62, 38.78], [0.1, 5.45, 38.78], [1.51, 4.04, 36.8], [4.36, 4.03, 36.76], [0.1, 2.6, 34.82], [0.09, 5.44, 34.86], [1.49, 4.05, 32.88], [4.37, 4.01, 32.84], [0.08, 2.59, 30.87], [0.08, 5.46, 30.9]], "relaxed_positions_A": [[4.84, 0.91, 7.4], [0.96, 10.59, 7.27], [2.75, 5.53, 9.65], [0.47, 9.15, 9.0], [2.81, 0.1, 8.79], [0.59, 3.03, 8.48], [1.23, 7.16, 10.07], [4.25, 9.96, 10.16], [4.37, 4.07, 10.18], [1.51, 1.42, 10.35], [5.67, 11.32, 11.57], [2.87, 2.86, 11.65], [5.6, 5.61, 11.6], [2.83, 8.49, 11.66], [4.21, 1.36, 12.95], [1.52, 4.31, 12.99], [1.32, 9.97, 13.1], [4.31, 7.02, 13.14], [2.84, 5.67, 14.47], [0.0, 8.5, 14.47], [2.84, 11.33, 14.47], [0.0, 2.83, 14.47], [1.37, 7.02, 15.79], [4.36, 9.97, 15.83], [4.16, 4.31, 15.94], [1.47, 1.36, 15.98], [0.0, 0.0, 17.3], [2.84, 2.83, 17.3], [0.0, 5.67, 17.3], [2.84, 8.5, 17.3], [4.21, 1.36, 18.63], [1.52, 4.31, 18.67], [1.32, 9.97, 18.78], [4.31, 7.02, 18.82], [2.84, 5.67, 20.14], [0.0, 8.5, 20.14], [2.84, 0.0, 20.14], [0.0, 2.83, 20.14], [1.37, 7.02, 21.47], [4.36, 9.97, 21.51], [4.16, 4.31, 21.62], [1.47, 1.36, 21.66], [0.0, 0.0, 22.98], [2.84, 2.83, 22.98], [0.0, 5.67, 22.98], [2.84, 8.5, 22.98], [4.21, 1.36, 24.3], [1.52, 4.31, 24.35], [1.28, 9.96, 24.44], [4.32, 7.04, 24.52], [2.9, 5.63, 25.85], [5.63, 8.53, 25.91], [2.86, 11.29, 25.77], [0.04, 2.78, 25.79], [1.54, 7.23, 27.15], [4.04, 9.83, 27.27], [4.15, 4.11, 27.27], [1.62, 1.4, 27.31], [0.06, 11.17, 28.02], [4.21, 1.3, 29.22], [0.17, 5.58, 28.11], [1.76, 9.37, 29.01], [1.56, 3.94, 29.51], [4.28, 6.98, 29.51], [4.36, 6.85, 40.75], [1.52, 6.84, 40.72], [2.94, 5.43, 38.8], [2.94, 8.26, 38.8], [4.36, 6.85, 36.82], [1.52, 6.84, 36.79], [2.94, 5.42, 34.86], [2.94, 8.28, 34.82], [4.39, 6.8, 32.95], [1.5, 6.85, 32.89], [2.93, 5.44, 30.98], [2.94, 8.28, 31.08], [4.36, 1.18, 40.75], [1.52, 1.18, 40.72], [2.94, 11.09, 38.8], [2.94, 2.6, 38.8], [4.36, 1.18, 36.82], [1.52, 1.18, 36.79], [2.94, 11.1, 34.84], [2.94, 2.58, 34.8], [4.4, 1.13, 32.84], [1.5, 1.14, 32.77], [2.94, 11.09, 30.83], [2.95, 2.56, 31.01], [1.53, 9.68, 40.75], [4.36, 9.68, 40.72], [0.1, 8.26, 38.8], [0.1, 11.09, 38.8], [1.52, 9.68, 36.82], [4.36, 9.68, 36.79], [0.1, 8.27, 34.85], [0.1, 11.1, 34.87], [1.48, 9.73, 32.88], [4.39, 9.75, 32.82], [0.13, 8.3, 30.94], [0.1, 11.1, 30.69], [1.53, 4.01, 40.75], [4.36, 4.01, 40.72], [0.1, 2.59, 38.8], [0.1, 5.43, 38.8], [1.52, 4.01, 36.82], [4.36, 4.01, 36.79], [0.1, 2.58, 34.83], [0.1, 5.42, 34.89], [1.48, 4.05, 32.92], [4.37, 3.99, 32.84], [0.06, 2.56, 30.9], [0.09, 5.45, 30.91]], "largest_force_eV_per_A": 0.016}, "notes_on_the_results": {"known_limit": "Against measurements of liquid metals on crystals with a gap, this method's works of separation did worse than predicting no change. They are those of ideal, clean faces, and can be many times the measured ones, above all on diamond, SiC and nitrides. Our DFT code often warns that a k-mesh, which is shifted off Γ, lacks the crystal's symmetry. For 107 bulk crystals with that warning, the HSE06 gaps were within 0.1 eV of VASP's. Its effect on the slabs is untested. ", "warnings": ["Cu₂ZnSnSe₄'s bare levels, and so the dipole, are those of its partly filled plane, and may be far from a real surface's. So may the line-up, where the crystals hardly bond.", "r²SCAN all but closes Cu₂ZnSnSe₄'s gap, so its edges are less sure.", "The Fermi level has reached r²SCAN's own valence band, whose carriers hold it back, so the barriers are less sure. The edges are read just behind the relaxed atoms.", "The joined cell has rearranged, moving an atom of Cu in Cu₂ZnSnSe₄ by 2.1 Å, and another search could end elsewhere.", "The crystals have begun to react or mix, and the values include that. These atoms have lost at least half of their shortest bonds to their own crystal, and are bonded to the other: 1 Cu of Cu₂ZnSnSe₄ (from Se to Pd), 1 Se of Cu₂ZnSnSe₄ (from Cu to Pd) and 1 Se of Cu₂ZnSnSe₄ (from Sn to Pd)."]}, "run_times": ["structure search with the learned potential PET-MAD and D3 (112 atoms): 239 s on 16 vCPUs (Intel Xeon).", "r²SCAN+rVV10 potentials and edges of a bulk crystal in our DFT code (8 atoms): 9 s on 16 vCPUs (AMD EPYC).", "HSE06 band edges of a bulk crystal in our DFT code (8 atoms): 23 s on 16 vCPUs (Intel Xeon).", "r²SCAN+rVV10 relaxation of a slab in our DFT code, 7 runs (48 to 112 atoms): 61 to 779 s each on 16 vCPUs (AMD EPYC, Intel Xeon).", "r²SCAN+rVV10 single point of a slab in our DFT code, 7 runs (48 to 112 atoms): 53 to 402 s each on 16 vCPUs (AMD EPYC)."]}